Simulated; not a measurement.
{"formula": "La4InCl5", "space_group": "C2/m", "property": "magnetic ground state among collinear orders", "method": {"name": "r²SCAN+rVV10", "program": "dft", "known_error": "On oxides and halides that come out as metals without a U in our tests, it told rightly whether a magnet has a net moment or is an antiferromagnet in 25 of 44, and gave moments to 32 of 38 that have no magnetic order. Its competing phases and elements may have used any of our builds. Put on one zero, their energies agreed within 0.13 meV per atom in nine of ten, but about one magnetic run in fifty ended in another state."}, "notes": ["The moments are spins alone, and a site's is that within a sphere whose radius is about 0.4 of its atom's shortest bond.", "A label such as La1 counts that element's sites, in the structure's order.", "Without a U, r²SCAN+rVV10 can turn an insulating oxide or halide with moments into a metal.", "r²SCAN+rVV10 can give a metal moments that are too large, or that the real one lacks, and can choose the wrong order."], "caution": "Some of these results are doubtful; see the notes after them.", "structure": {"cell": {"a": 18.283, "b": 4.003, "c": 8.919, "beta": 110.53}, "sites": [["La", "4i", 0.181, 0, 0.0661], ["La", "4i", 0.5306, 0, 0.283], ["In", "2a", 0, 0, 0], ["Cl", "2c", 0, 0, 0.5], ["Cl", "4i", 0.3564, 0, 0.2049], ["Cl", "4i", 0.3065, 0, 0.6799]], "relaxed_in": "r²SCAN+rVV10", "starting_structure": "a guess, made by putting other elements into a known structure and scaling its cell"}, "values": {"magnetic_order": "antiferromagnetic", "kind_of_order_is_decided_in_this_method": true, "net_moment_μB_per_formula_unit": 0.0, "site_moments_μB": {"La1": [0.09, -0.09]}, "list_of_orders": [{"order": "spins opposed in none of the La1–La1 pairs at 3.75 Å, all at 6.33 Å and none at 7.48 Å (0.3 μB on La)", "energy_meV_per_magnetic_atom": -26}, {"order": "the ground state's order (spins opposed in all of the La1–La1 pairs at 3.75 Å, all at 6.33 Å and all at 7.48 Å)", "energy_meV_per_magnetic_atom": -26}, {"order": "spins opposed in all of the La1–La1 pairs at 3.75 Å, all at 6.33 Å and none at 7.48 Å", "energy_meV_per_magnetic_atom": -24}, {"order": "spins opposed in none of the La1–La1 pairs at 3.75 Å, all at 6.33 Å and all at 7.48 Å (0.3 μB on La)", "energy_meV_per_magnetic_atom": -24}, {"order": "parallel spins (0.3 μB on La)", "energy_meV_per_magnetic_atom": 0}]}, "ground_state": {"method": "r²SCAN+rVV10", "program": "dft", "energy_above_hull_meV_per_atom": 102}, "notes_on_the_results": {"notes": ["By their coarse meshes of k-points, the list's energies can be several meV off.", "The crystal's relaxation moved far from the starting structure.", "Spins are opposed in all of the La1–La1 pairs at 3.72 Å and in none at 4.00 Å. The spins form alternating (100) layers, 2.4 to 6.2 Å apart.", "This is the lowest state found from 11 collinear starts. The list's distances and energies, per magnetic atom, are from rougher runs with fewer k-points, on the structure relaxed from parallel spins. With the two compared states relaxed and with the full k-points, this state lies 27 meV per magnetic atom below parallel spins. The order that is lowest in the list has no final run to set against this one, so the pattern of the opposed spins is in doubt. The list leaves out further states, from +1.5 up. The atoms that count as magnetic here are half of the La."]}}